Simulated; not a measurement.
{"series": "Single impacts of Ar at 25 eV on bare faces of the class: layered, along the normal, aimed at a point 0.1 Å from the highest atom", "what_changes": "the material or face, and with it the cell", "about": "These values are gathered from the members' own records, and the series may have further members that aren't given here. A pair of members is compared in the methods that have both. The methods disagree on it if two put it in opposite orders, each by more than any stated margin, and it's otherwise too close to tell if one is within that margin. Signs are counted likewise. A percentage is null where the mean size is within the margin. Agreement between methods doesn't show that they're right.", "quantities": [{"quantity": "the share of its energy that the projectile takes away, in %", "methods_and_checks": ["Each value is from one trajectory of a neutral atom into a slab at rest, by Born–Oppenheimer dynamics in VASP in the functional that is named. It hasn't been checked against measurements. The periodic cells are small, which can change what leaves and the damage. Such cells were tested against much larger ones with Ar, on a learned potential. Where either cell lost an atom off its top, both lost as many in about 70%. The counts of broken bonds differed by 28% of their mean. Bonds are judged by distance."], "members": [{"member": "a monolayer of MoS₂", "note": "In r²SCAN: The Ar is reflected, and keeps 0.40 eV (1.6% of its energy). Knocked out through the back: S. Once relaxed, atoms of the slab that have moved by over 1 Å: 1 S (it began level with the host's top), of which 1 took a like atom's place. The furthest move is 3.18 Å. Bonds between its remaining atoms that are broken: none. New ones: none. Its own record lists a doubt.", "r²SCAN": 1.6}, {"member": "a monolayer of WSe₂", "note": "In r²SCAN: The Ar is reflected, and keeps 3.54 eV (14.1% of its energy). Knocked out through the back: Se. Once relaxed, atoms of the slab that have moved by over 1 Å: 1 Se (it began level with the host's top), of which 1 took a like atom's place. The furthest move is 3.50 Å. Bonds between its remaining atoms that are broken: none. New ones: none. Its own record lists a doubt.", "r²SCAN": 14.1}, {"member": "a monolayer of WS₂", "note": "In r²SCAN: The Ar is reflected, and keeps 0.67 eV (2.7% of its energy). Knocked out through the back: S₂. Once relaxed, atoms of the slab that have moved by over 1 Å: none. The furthest move is 0.16 Å. Bonds between its remaining atoms that are broken: none. New ones: 3 W–W (2.83 to 2.84 Å). Its own record lists a doubt.", "r²SCAN": 2.7}]}, {"quantity": "the projectile's greatest depth beneath the host's highest atom, in Å", "methods_and_checks": ["Each value is from one trajectory of a neutral atom into a slab at rest, by Born–Oppenheimer dynamics in VASP in the functional that is named. It hasn't been checked against measurements."], "members": [{"member": "a monolayer of MoS₂", "note": "Its own record lists a doubt.", "r²SCAN": -0.92}, {"member": "a monolayer of WSe₂", "note": "Its own record lists a doubt.", "r²SCAN": -1.35}, {"member": "a monolayer of WS₂", "note": "Its own record lists a doubt.", "r²SCAN": -0.98}]}, {"quantity": "the greatest kinetic energy of any of the slab's atoms, in eV", "methods_and_checks": ["Each value is from one trajectory of a neutral atom into a slab at rest, by Born–Oppenheimer dynamics in VASP in the functional that is named. It hasn't been checked against measurements."], "members": [{"member": "a monolayer of MoS₂", "note": "Its own record lists a doubt.", "r²SCAN": 11.48}, {"member": "a monolayer of WSe₂", "note": "Its own record lists a doubt.", "r²SCAN": 14.85}, {"member": "a monolayer of WS₂", "note": "Its own record lists a doubt.", "r²SCAN": 11.06}]}, {"quantity": "the potential energy at the step with the greatest force on the projectile, in eV", "methods_and_checks": ["Single points in VASP on structures from one r²SCAN trajectory for each member, counted from the slab at rest and the projectile far away. All the methods share those structures, and what an impact leaves is partly chance, so their agreement doesn't make a jump between members a trend. No such energy has been checked against a measurement."], "members": [{"member": "a monolayer of MoS₂", "note": "Its own record lists a doubt.", "r²SCAN": 12.48, "r²SCAN+rVV10": 12.31, "PBEsol": 11.78, "RPBE": 12.88}, {"member": "a monolayer of WSe₂", "note": "Its own record lists a doubt.", "r²SCAN": 17.33, "r²SCAN+rVV10": 17.16, "PBEsol": 16.61, "RPBE": 17.77}, {"member": "a monolayer of WS₂", "note": "Its own record lists a doubt.", "r²SCAN": 12.69, "r²SCAN+rVV10": 12.52, "PBEsol": 11.97, "RPBE": 13.1, "HSE06": 12.87}], "agreement": {"margin": 0.2, "all methods": {"on_each_member's_sign": {"agree": 3, "disagree": 0}, "on_each_pair's_order": {"agree": 2, "disagree": 0, "too_close_to_tell": 1}}, "r²SCAN+rVV10 against r²SCAN": {"on_each_member's_sign": {"agree": 3, "disagree": 0}, "on_each_pair's_order": {"agree": 3, "disagree": 0}, "mean_difference": -0.17, "mean_absolute_difference_as_percent_of_the_mean_size": 1.2, "mean_absolute_difference_in_changes_between_members_as_percent_of_their_mean_size": 0.0}, "PBEsol against r²SCAN": {"on_each_member's_sign": {"agree": 3, "disagree": 0}, "on_each_pair's_order": {"agree": 2, "disagree": 0, "too_close_to_tell": 1}, "mean_difference": -0.713, "mean_absolute_difference_as_percent_of_the_mean_size": 5.0, "mean_absolute_difference_in_changes_between_members_as_percent_of_their_mean_size": 0.4}, "RPBE against r²SCAN": {"on_each_member's_sign": {"agree": 3, "disagree": 0}, "on_each_pair's_order": {"agree": 3, "disagree": 0}, "mean_difference": 0.417, "mean_absolute_difference_as_percent_of_the_mean_size": 2.9, "mean_absolute_difference_in_changes_between_members_as_percent_of_their_mean_size": 0.8}}}, {"quantity": "the lasting energy of the relaxed slab and of all that left it, in eV", "methods_and_checks": ["Single points in VASP on structures from one r²SCAN trajectory for each member, counted from the slab at rest and the projectile far away. All the methods share those structures, and what an impact leaves is partly chance, so their agreement doesn't make a jump between members a trend. No such energy has been checked against a measurement. The periodic cells are small, which can change what leaves and the damage. Such cells were tested against much larger ones with Ar, on a learned potential. Where either cell lost an atom off its top, both lost as many in about 70%. The counts of broken bonds differed by 28% of their mean. Bonds are judged by distance."], "members": [{"member": "a monolayer of MoS₂", "note": "One k-point couples the damage to its periodic images, so each method's value includes +0.01 eV, by which a shifted 2×2 mesh changes r²SCAN's on the same structures. Its own record lists a doubt.", "r²SCAN": 5.81, "r²SCAN+rVV10": 6.04, "PBEsol": 6.39, "RPBE": 5.09}, {"member": "a monolayer of WSe₂", "note": "One k-point couples the damage to its periodic images, so each method's value includes -0.01 eV, by which a shifted 2×2 mesh changes r²SCAN's on the same structures. Its own record lists a doubt.", "r²SCAN": 5.33, "r²SCAN+rVV10": 5.59, "PBEsol": 5.95, "RPBE": 4.52}, {"member": "a monolayer of WS₂", "note": "One k-point couples the damage to its periodic images, so each method's value includes +0.02 eV, by which a shifted 2×2 mesh changes r²SCAN's on the same structures. Its own record lists a doubt.", "r²SCAN": 6.85, "r²SCAN+rVV10": 7.28, "PBEsol": 7.47, "RPBE": 5.53}], "agreement": {"margin": 0.3, "all methods": {"on_each_member's_sign": {"agree": 3, "disagree": 0}, "on_each_pair's_order": {"agree": 3, "disagree": 0}}, "r²SCAN+rVV10 against r²SCAN": {"on_each_member's_sign": {"agree": 3, "disagree": 0}, "on_each_pair's_order": {"agree": 3, "disagree": 0}, "mean_difference": 0.307, "mean_absolute_difference_as_percent_of_the_mean_size": 5.1, "mean_absolute_difference_in_changes_between_members_as_percent_of_their_mean_size": 13.2}, "PBEsol against r²SCAN": {"on_each_member's_sign": {"agree": 3, "disagree": 0}, "on_each_pair's_order": {"agree": 3, "disagree": 0}, "mean_difference": 0.607, "mean_absolute_difference_as_percent_of_the_mean_size": 10.1, "mean_absolute_difference_in_changes_between_members_as_percent_of_their_mean_size": 2.6}, "RPBE against r²SCAN": {"on_each_member's_sign": {"agree": 3, "disagree": 0}, "on_each_pair's_order": {"agree": 3, "disagree": 0}, "mean_difference": -0.95, "mean_absolute_difference_as_percent_of_the_mean_size": 15.8, "mean_absolute_difference_in_changes_between_members_as_percent_of_their_mean_size": 39.5}}}]}